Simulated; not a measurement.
{"series": "Ordered monolayers: R–COOH → RCOO* + H*; bare RuO₂(110); 5.10 molecules per nm²", "what_changes": "the tail", "about": "These values are gathered from the members' own records, and the series may have further members that aren't given here. A pair of members is compared in the methods that have both. The methods disagree on it if two put it in opposite orders, each by more than any stated margin, and it's otherwise too close to tell if one is within that margin. Signs are counted likewise. A percentage is null where the mean size is within the margin. Agreement between methods doesn't show that they're right.", "quantities": [{"quantity": "the energy of the equation, per molecule, in eV", "methods_and_checks": ["Plane-wave PAW DFT in VASP 6.6.1, at 0 K with no vibrations. rev-vdW-DF2 relaxed the structures, and r²SCAN+rVV10, optB88-vdW and BEEF-vdW are single points on those. These calculations missed our marks against measured monolayers, as their changes of work function are off by 69 to 87%, mostly too negative, and their energies are unchecked. A second, harder search of 55 random layers found a packing over 0.1 eV lower for 3 of them, by up to 0.3 eV (16%). It moved their changes of work function, which depend strongly on the packing, by about 0.14 eV (12%) on average, and by up to 1.6 eV."], "members": [{"member": "R = butyl", "note": "Not every molecule has a bond to the face, going by distances. Protons moved as it relaxed. In each cell the molecules have given 1 to the face, where by the equation they give 2. The values are of the relaxed structure. A run with spin in rev-vdW-DF2, on the relaxations' k-points, kept 0.9 μB a cell, which the values leave out.", "rev-vdW-DF2": -2.06, "r²SCAN+rVV10": -2.19, "optB88-vdW": -2.29, "BEEF-vdW": -1.68}, {"member": "R = phenyl", "note": "Not every molecule has a bond to the face, going by distances. Protons moved as it relaxed. In each cell the molecules have given 1 to the face, where by the equation they give 2. The values are of the relaxed structure. A run with spin in rev-vdW-DF2, on the relaxations' k-points, kept 0.9 μB a cell, which the values leave out.", "rev-vdW-DF2": -2.11, "r²SCAN+rVV10": -2.28, "optB88-vdW": -2.34, "BEEF-vdW": -1.66}, {"member": "R = octyl", "note": "Not every molecule has a bond to the face, going by distances. Protons moved as it relaxed. In each cell the molecules have given 1 to the face, where by the equation they give 2. The values are of the relaxed structure. A run with spin in rev-vdW-DF2, on the relaxations' k-points, kept 0.9 μB a cell, which the values leave out.", "rev-vdW-DF2": -2.4, "r²SCAN+rVV10": -2.52, "optB88-vdW": -2.78, "BEEF-vdW": -1.93}, {"member": "R = dodecyl", "note": "Not every molecule has a bond to the face, going by distances. Protons moved as it relaxed. In each cell the molecules have given 1 to the face, where by the equation they give 2. The values are of the relaxed structure. A run with spin in rev-vdW-DF2, on the relaxations' k-points, kept 1.0 μB a cell, which the values leave out.", "rev-vdW-DF2": -2.74, "r²SCAN+rVV10": -2.84, "optB88-vdW": -3.26, "BEEF-vdW": -2.23}, {"member": "R = octadecyl", "note": "Not every molecule has a bond to the face, going by distances. Protons moved as it relaxed. In each cell the molecules have given 1 to the face, where by the equation they give 2. The values are of the relaxed structure. A run with spin in rev-vdW-DF2, on the relaxations' k-points, kept 0.9 μB a cell, which the values leave out.", "rev-vdW-DF2": -3.12, "r²SCAN+rVV10": -3.35, "optB88-vdW": -3.88, "BEEF-vdW": -2.1}], "agreement": {"margin": 0.1, "all methods": {"on_each_member's_sign": {"agree": 5, "disagree": 0}, "on_each_pair's_order": {"agree": 8, "disagree": 1, "too_close_to_tell": 1}}, "r²SCAN+rVV10 against rev-vdW-DF2": {"on_each_member's_sign": {"agree": 5, "disagree": 0}, "on_each_pair's_order": {"agree": 9, "disagree": 0, "too_close_to_tell": 1}, "mean_difference": -0.15, "mean_absolute_difference_as_percent_of_the_mean_size": 6.0, "mean_absolute_difference_in_changes_between_members_as_percent_of_their_mean_size": 11.3}, "optB88-vdW against rev-vdW-DF2": {"on_each_member's_sign": {"agree": 5, "disagree": 0}, "on_each_pair's_order": {"agree": 9, "disagree": 0, "too_close_to_tell": 1}, "mean_difference": -0.424, "mean_absolute_difference_as_percent_of_the_mean_size": 17.1, "mean_absolute_difference_in_changes_between_members_as_percent_of_their_mean_size": 49.1}, "BEEF-vdW against rev-vdW-DF2": {"on_each_member's_sign": {"agree": 5, "disagree": 0}, "on_each_pair's_order": {"agree": 8, "disagree": 1, "too_close_to_tell": 1}, "mean_difference": 0.566, "mean_absolute_difference_as_percent_of_the_mean_size": 22.8, "mean_absolute_difference_in_changes_between_members_as_percent_of_their_mean_size": 48.7}}}, {"quantity": "the change of work function, in eV", "methods_and_checks": ["Plane-wave PAW DFT in VASP 6.6.1, at 0 K with no vibrations. rev-vdW-DF2 relaxed the structures, and r²SCAN+rVV10, optB88-vdW and BEEF-vdW are single points on those. These calculations missed our marks against measured monolayers, as their changes of work function are off by 69 to 87%, mostly too negative, and their energies are unchecked. A second, harder search of 55 random layers found a packing over 0.1 eV lower for 3 of them, by up to 0.3 eV (16%). It moved their changes of work function, which depend strongly on the packing, by about 0.14 eV (12%) on average, and by up to 1.6 eV."], "members": [{"member": "R = butyl", "note": "Not every molecule has a bond to the face, going by distances. Protons moved as it relaxed. In each cell the molecules have given 1 to the face, where by the equation they give 2. The values are of the relaxed structure. A run with spin in rev-vdW-DF2, on the relaxations' k-points, kept 0.9 μB a cell, which the values leave out.", "rev-vdW-DF2": -1.36, "r²SCAN+rVV10": -1.26, "optB88-vdW": -1.33, "BEEF-vdW": -1.25}, {"member": "R = phenyl", "note": "Not every molecule has a bond to the face, going by distances. Protons moved as it relaxed. In each cell the molecules have given 1 to the face, where by the equation they give 2. The values are of the relaxed structure. A run with spin in rev-vdW-DF2, on the relaxations' k-points, kept 0.9 μB a cell, which the values leave out.", "rev-vdW-DF2": -1.72, "r²SCAN+rVV10": -1.65, "optB88-vdW": -1.71, "BEEF-vdW": -1.64}, {"member": "R = octyl", "note": "Not every molecule has a bond to the face, going by distances. Protons moved as it relaxed. In each cell the molecules have given 1 to the face, where by the equation they give 2. The values are of the relaxed structure. A run with spin in rev-vdW-DF2, on the relaxations' k-points, kept 0.9 μB a cell, which the values leave out.", "rev-vdW-DF2": -1.3, "r²SCAN+rVV10": -1.2, "optB88-vdW": -1.27, "BEEF-vdW": -1.19}, {"member": "R = dodecyl", "note": "Not every molecule has a bond to the face, going by distances. Protons moved as it relaxed. In each cell the molecules have given 1 to the face, where by the equation they give 2. The values are of the relaxed structure. A run with spin in rev-vdW-DF2, on the relaxations' k-points, kept 1.0 μB a cell, which the values leave out.", "rev-vdW-DF2": -1.32, "r²SCAN+rVV10": -1.21, "optB88-vdW": -1.29, "BEEF-vdW": -1.2}, {"member": "R = octadecyl", "note": "Not every molecule has a bond to the face, going by distances. Protons moved as it relaxed. In each cell the molecules have given 1 to the face, where by the equation they give 2. The values are of the relaxed structure. A run with spin in rev-vdW-DF2, on the relaxations' k-points, kept 0.9 μB a cell, which the values leave out.", "rev-vdW-DF2": -1.2, "r²SCAN+rVV10": -1.11, "optB88-vdW": -1.18, "BEEF-vdW": -1.1}], "agreement": {"margin": 0.3, "all methods": {"on_each_member's_sign": {"agree": 5, "disagree": 0}, "on_each_pair's_order": {"agree": 4, "disagree": 0, "too_close_to_tell": 6}}, "r²SCAN+rVV10 against rev-vdW-DF2": {"on_each_member's_sign": {"agree": 5, "disagree": 0}, "on_each_pair's_order": {"agree": 4, "disagree": 0, "too_close_to_tell": 6}, "mean_difference": 0.094, "mean_absolute_difference_as_percent_of_the_mean_size": 6.8, "mean_absolute_difference_in_changes_between_members_as_percent_of_their_mean_size": null}, "optB88-vdW against rev-vdW-DF2": {"on_each_member's_sign": {"agree": 5, "disagree": 0}, "on_each_pair's_order": {"agree": 4, "disagree": 0, "too_close_to_tell": 6}, "mean_difference": 0.024, "mean_absolute_difference_as_percent_of_the_mean_size": 1.7, "mean_absolute_difference_in_changes_between_members_as_percent_of_their_mean_size": null}, "BEEF-vdW against rev-vdW-DF2": {"on_each_member's_sign": {"agree": 5, "disagree": 0}, "on_each_pair's_order": {"agree": 4, "disagree": 0, "too_close_to_tell": 6}, "mean_difference": 0.104, "mean_absolute_difference_as_percent_of_the_mean_size": 7.5, "mean_absolute_difference_in_changes_between_members_as_percent_of_their_mean_size": null}}}]}